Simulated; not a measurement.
{"property": "how strain changes a point defect's energies", "host": "In0.5Ga0.5As ordered in (001) planes", "formula": "InGaAs2", "defect": "vanadium on a site of Ga", "symbol": "V_Ga", "method": "Plane-wave PAW DFT, in a supercell of 256 sites with one k-point away from Γ, Gaussian smearing of 0.01 eV and no symmetry, at 0 K and without vibrations, dispersion or spin–orbit coupling. Each charge starts from its own lowest site, structure and spin, which a search of many sites, rebonded shapes and random moves had found in r²SCAN and HSE06, without strain. HSE06 relaxed the atoms to 0.005 eV/Å without strain, and to 0.01 at each strain of the series. DD-r²SCAN and r²SCAN each moved the atoms again, without strain. Each method has its own lattice and elastic constants, and its cutoff's middle is 390 eV in HSE06, 450 eV in DD-r²SCAN and 450 eV in r²SCAN. DD-r²SCAN is a dielectric-dependent global hybrid on r²SCAN, whose 8.0% of exact exchange is the inverse of r²SCAN's optical permittivity. Each relaxed cell was searched for lower electronic states, with an open shell's net spin held. A strained one starts from the unstrained structure and magnetic order, so another form may come lower under strain. Dipoles come from the stress less the perfect supercell's, averaged over the defect's own symmetry.", "known_error": "Against measurements, and as a share of their mean size, HSE06 missed the volumes of 12 dopants in Si, Ge, GaAs and diamond by 20% on average, the pressure shifts of 16 levels in Si, Ge, GaAs and InP by 19%, and the traceless dipoles of 6 defects in Si and diamond by 26%, with every clear sign right. Most of those levels' shifts are largely the band's own. No other host was checked, and so no oxide or nitride.", "definitions": "Strain and stress are positive in tension. The conventional cell's a lies along x and its b in the plane of x and y, and tensors are listed as xx, yy, zz, yz, xz and xy. The elastic dipole is minus the formation energy's slope in the strain, with the atoms' chemical potentials fixed. The relaxation volume is that energy's slope in the pressure, where 1 Å³ is 6.24 meV/GPa. It's the crystal's change of volume at a fixed number of sites. An atom's listed neighbours are only its nearest, and may leave out bonds that are over about a tenth longer. This ordered cell's [1 0 0] is zinc blende's [1 1 0]. Under biaxial strain the crystal is a film on the named plane with a free face, and under uniaxial stress a bar along the named direction with free sides, both by linear elasticity. The values hold only for the printed form and its copies under the host's symmetry. Any form on an unlike site or along an unlike bond wasn't strained, though it can lie close in energy and have slopes of the other sign.", "notes": [], "host_crystal": {"space_group": "P-4m2", "a_b_c_Å": {"HSE06": [4.16, 4.16, 5.926], "DD-r²SCAN": [4.144, 4.144, 5.91], "r²SCAN": [4.153, 4.153, 5.922]}, "volume_per_atom_Å3": {"HSE06": 25.64, "DD-r²SCAN": 25.38, "r²SCAN": 25.54}, "bulk_modulus_GPa": {"HSE06": 64, "DD-r²SCAN": 66, "r²SCAN": 64}, "elastic_constants_in_HSE06_GPa": {"C11": 119, "C12": 24, "C13": 47, "C33": 100, "C44": 47, "C66": 25}, "band_gap_eV": {"HSE06": 0.61, "DD-r²SCAN": 0.67, "r²SCAN": 0.3}, "gap_under_pressure_meV_per_GPa": {"HSE06": 103.9, "DD-r²SCAN": 99.5, "r²SCAN": 96.0}}, "states": [{"charge": 0, "net_spin_μB": 2, "structure_in_HSE06": {"point_group_within_0.04_Å": "-42m", "in_words": "One V has 4 As at 2.50 Å, and lies on a site of Ga, which in the perfect crystal has 4 neighbours at a mean 2.49 Å. The largest moments, in μB, are 2.07 on V.", "nearest_atoms_Å": ["V 0.00 0.00 0.00", "As 2.10 0.00 -1.35", "As 0.00 -2.10 1.35", "As -2.10 0.00 -1.35", "As 0.00 2.10 1.35"]}, "Bader_charges_and_volumes_in_HSE06": "V +1.27 e and 14.2 Å³; the perfect host's As -0.83 e and 31.3 Å³; the perfect host's Ga +0.83 e and 17.1 Å³; the perfect host's In +0.84 e and 22.9 Å³", "elastic_dipole_eV": {"HSE06": [0.9, 0.9, -0.3, 0.0, 0.0, 0.0], "DD-r²SCAN": [1.0, 1.0, -0.2, 0.0, 0.0, 0.0], "r²SCAN": [0.7, 0.7, -0.3, 0.0, 0.0, 0.0]}, "relaxation_volume_Å3": {"HSE06": 1.3, "DD-r²SCAN": 1.5, "r²SCAN": 0.9}, "slopes_of_the_formation_energy": {"meV_per_%_of_biaxial_strain": {"(0 0 1)": {"HSE06": -20, "DD-r²SCAN": -21, "r²SCAN": -18}}, "meV_per_%_of_strain_under_uniaxial_stress": {"[1 0 0]": {"HSE06": -10, "DD-r²SCAN": -10, "r²SCAN": -9}}}}], "agreement_of_the_methods": "Each of the defect's volumes and slopes has 3 methods. Of the 3 that aren't close to zero, they agree on every sign, and their range is a median 17% of the largest size.", "series_in_HSE06": {"hydrostatic_pressure": {"volume_change_%": [-1.5, 0.0, 1.5], "pressure_GPa": [1.0, 0.0, -0.92], "band_gap_eV": [0.708, 0.608, 0.509], "charge_0": {"change_in_formation_energy_meV": [8, 0, -7], "mean_distance_from_V_to_its_4_nearest_As_Å": [2.486, 2.499, 2.512]}}, "biaxial_strain_on_(0 0 1)": {"strain_%": [-2.0, -1.0, 0.0, 1.0, 2.0], "stress_GPa": [-2.12, -1.02, 0.0, 0.96, 1.85], "volume_change_per_unit_strain": 1.05, "band_gap_eV": [0.675, 0.645, 0.608, 0.566, 0.484], "charge_0": {"change_in_formation_energy_meV": [36, 19, 0, -21, -43], "mean_distance_from_V_to_its_4_nearest_As_Å": [2.48, 2.489, 2.499, 2.509, 2.519]}}, "uniaxial_stress_along_[1 0 0]": {"strain_%": [-1.0, 0.0, 1.0], "stress_GPa": [-0.99, 0.0, 0.95], "volume_change_per_unit_strain": 0.52, "band_gap_eV": [0.587, 0.608, 0.552], "charge_0": {"change_in_formation_energy_meV": [9, 0, -11], "mean_distance_from_V_to_its_4_nearest_As_Å": [2.494, 2.499, 2.504]}}}, "run_times": ["HSE06 relaxation and search for lower states of the perfect supercell, in the DFT code (256 atoms): 104 s on one H200.", "HSE06 relaxation and search for lower states, in the DFT code (256 atoms): 114 s on one H100.", "HSE06 relaxations and searches for lower states under strain of the perfect supercell, in the DFT code, 3 runs (256 atoms): 194 to 353 s each on one H200.", "HSE06 relaxations and searches for lower states under strain, in the DFT code (256 atoms): 875 s on one H100.", "DD-r²SCAN relaxation and search for lower states of the perfect supercell, in the DFT code (256 atoms): 133 s on one H200.", "DD-r²SCAN relaxation and search for lower states, in the DFT code (256 atoms): 145 s on one H100.", "r²SCAN relaxation and search for lower states of the perfect supercell, in the DFT code (256 atoms): 312 s on 32 vCPUs (AMD EPYC).", "r²SCAN relaxation and search for lower states, in the DFT code (256 atoms): 1,059 s on 32 vCPUs (AMD EPYC 9755)."]}